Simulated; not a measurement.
{"property": "local vibrational modes of a defect", "host": "bixbyite Y₂O₃", "formula": "Y2O3", "defect": "Zr on a site of Y paired with an interstitial H", "symbol": "Zr_Y–H_i", "charge": "-1", "space_group_of_the_host": "Ia-3", "series": ["Local modes of an interstitial H paired with another defect, in bixbyite Y₂O₃", "Local modes of Zr_Y–H_i in bixbyite Y₂O₃, by charge", "Local modes of Zr_Y–H_i(-1) across hosts"], "method": "Every value is calculated by DFT, and not measured, in the plane-wave PAW program VASP 6.6.1, and is in the meta-GGA r²SCAN unless it's under another method's name. The cell has 80 sites, on the lattice of r²SCAN in our DFT code, with one mean-value k-point, a cutoff of 500 eV and the PAW files H_GW, O_GW_new, Y_sv and Zr_sv_GW. Its charge has a uniform background, and its forces no correction for that. Each run began with a rough one in PBEsol, from neutral atoms, whose mismatch in charge can set off a BRMIX warning there. The form and spin that it starts from were the lowest at this charge in HSE06, in a search of many sites, shapes and spins in our DFT code, on an earlier build, in which this charge is stable for some Fermi levels. That leaves out states whose carrier spreads into the host's bands. Such a search misses a lower form in about 4% of cases. r²SCAN relaxed that start, and moved the light atom (H#1) by ±0.02 Å along three axes. The other force constants began as the perfect supercell's in r²SCAN, with guessed springs for new bonds. Those that a local mode needs were then calculated, by further moves along it, until at least 95% of it lay along calculated moves. That analysis is by our own code. To compare methods, the screened hybrid HSE06 and the GGAs PBEsol and RPBE were each set to relax the defect in that cell, and to move it there along the highest of those modes, up to three (only the highest of a degenerate set), allowing for a small change in their shape. All keep that one lattice. Each method's own would change its values. There is no dispersion term, spin–orbit coupling, temperature or zero-point expansion of the lattice.", "lab_check": "For modes of H, r²SCAN passed a check against 43 measured lines, mostly stretches, in Si, Ge, III–V and II–VI compounds and oxides. Taking the anharmonic fundamental where one is given, it was 3.3% off on average and 12% at worst, and its changes between defects in one host were 15% off, with the right sign in all 61 that were over 3%. Ten of those stretches have only a harmonic value, which was 5% too high on average. With the same anharmonic shifts, HSE06 was about 4% off (mostly too high), PBEsol 6% (mostly too low) and RPBE 3%. Over both H and heavier atoms, 45 isotope shifts were 4.6% off. Most of the measured lines were read in abstracts, reviews and tables, and no mode in a gap of the host's bands was among them.", "known_error": "In 95 defects in oxides, nitrides and other crystals with wide gaps, a cell of about twice this size changed local modes by 0.5% on average and 2.6% at most, but for one that relaxed otherwise. A 2×2×2 k-mesh changed those of about 120 defects by 0.2% on average and 3% at most. Harder PAW files at 950 eV changed 115 defects' modes by 0.5% on average and 7% at most. Moving every atom changed three defects' by at most 0.2%. A mode near a band's edge can count as local in one cell and not in another, and one can be missed if it's weakly localised, above all in a gap, or if it lies mostly on a displaced neighbour. Under 1,000 cm⁻¹ HSE06's values, which come from its forces, are now and then rough. ", "definitions": "A local mode here lies outside the perfect crystal's phonon bands (over 1% above their top, or in a gap and 2.5% clear of them), and has at least 30% of its kinetic energy on the light atoms and their neighbours. The defect's other atoms may have modes of their own, which are given apart, and only where they were calculated and lie over 2% above the bands. The point group is that of the atoms within about 3 Å of the defect, to 0.05 Å. Modes that it makes degenerate are given as one, at their mean, since the cell's shape and its k-points can split them, and can lower the point group too. Wavenumbers are harmonic unless they're called anharmonic, and are for each element's commonest isotope. Whether a mode shows in infrared absorption or Raman scattering isn't calculated. A light atom's force constants and own wavenumbers are with every other atom held, along its three principal axes, and aren't lines of a spectrum. Its quartiles are those of the wavenumbers among which its kinetic energy along that axis is shared once all atoms move. Inside the host's bands these are rough, since they rest mostly on the perfect crystal's force constants, and are no sharp lines. A small v is a vacancy.", "structure_in_r²SCAN": {"shape": "One H lies between the sites, with 4 Y at 2.28 to 2.35 Å and 6 O at 2.52 to 2.64 Å. One Zr lies on a 6-fold site of Y, with 6 O at 2.15 to 2.26 Å. Those two atoms are 4.44 Å apart.", "point_group": "C1", "atoms_Å": {"H#1": "0.000 0.000 0.000", "Y#2": "1.097 1.455 -1.369", "Y#3": "1.448 -1.357 1.121", "Y#4": "-1.414 1.111 1.480", "Y#5": "-1.370 -1.351 -1.343", "O#6": "-0.507 2.472 -0.062", "O#7": "-0.100 -0.470 2.483", "O#8": "2.528 -0.144 -0.527", "O#9": "-0.076 -2.590 0.075", "O#10": "0.028 -0.062 -2.592", "O#11": "-2.640 0.051 -0.065", "Zr#12": "3.933 -1.562 -1.344"}, "largest_force_left_eV/Å": 0.006}, "electrons_in_r²SCAN": {"net_spin_μB": 1, "moments_in_the_atoms'_spheres_μB": {"Zr#12": 0.26}, "least_gap_within_one_spin_at_the_k_point_eV": 1.28, "energies_of_other_net_spins_above_it_unrelaxed_eV": {"3 μB": 4.62}}, "top_of_the_host's_phonon_bands_in_r²SCAN": "619 cm⁻¹, from the force constants of a perfect cell of 160 sites. Those lack the long-range field of the longest longitudinal optical waves, which may lie higher, or in a gap. Without that field a gap among the optical bands can also close, and a mode in it then isn't listed.", "local_modes": [{"r²SCAN_wavenumber_cm⁻¹": 1184, "degeneracy": 1, "lies": "91% above the host's phonon bands", "shares_of_its_kinetic_energy": {"H#1": 0.98}, "moves_for_a_longest_of_1": {"H#1": "0.08 -0.74 0.67"}, "changes_of_bonds_with_those_moves": {"H#1–Y#2": 0.83, "H#1–Y#3": -0.82, "H#1–O#6": 0.77, "H#1–O#7": -0.81, "H#1–O#9": -0.77, "H#1–O#10": 0.66, "H#1–O#11": 0.12}, "direction_of_H#1's_move": "6° from a ⟨110⟩ direction", "isotopes_in_r²SCAN": [{"change": "D in place of H at H#1", "wavenumber_cm⁻¹": 848, "shift_cm⁻¹": -336.6, "ratio_of_H's_to_D's": 1.397}], "by_method_cm⁻¹": {"r²SCAN": 1184, "HSE06": 1180, "PBEsol": 1124, "RPBE": 1156}, "methods'_range_as_%_of_their_mean": 5.2}, {"r²SCAN_wavenumber_cm⁻¹": 1116, "degeneracy": 1, "lies": "80% above the host's phonon bands", "shares_of_its_kinetic_energy": {"H#1": 0.97}, "moves_for_a_longest_of_1": {"H#1": "0.79 -0.35 -0.49"}, "changes_of_bonds_with_those_moves": {"H#1–Y#2": -0.45, "H#1–Y#3": -0.47, "H#1–Y#4": 0.97, "H#1–O#6": 0.51, "H#1–O#7": 0.46, "H#1–O#8": -0.92, "H#1–O#9": -0.32, "H#1–O#10": -0.52, "H#1–O#11": 0.81}, "direction_of_H#1's_move": "19° from a ⟨111⟩ direction", "isotopes_in_r²SCAN": [{"change": "D in place of H at H#1", "wavenumber_cm⁻¹": 802, "shift_cm⁻¹": -313.9, "ratio_of_H's_to_D's": 1.392}], "by_method_cm⁻¹": {"r²SCAN": 1116, "HSE06": 1112, "PBEsol": 1062, "RPBE": 1088}, "methods'_range_as_%_of_their_mean": 4.9}, {"r²SCAN_wavenumber_cm⁻¹": 954, "degeneracy": 1, "lies": "54% above the host's phonon bands", "shares_of_its_kinetic_energy": {"H#1": 0.94}, "moves_for_a_longest_of_1": {"H#1": "0.60 0.57 0.56"}, "changes_of_bonds_with_those_moves": {"H#1–Y#2": -0.32, "H#1–Y#3": -0.32, "H#1–Y#4": -0.26, "H#1–Y#5": 1.0, "H#1–O#6": -0.44, "H#1–O#7": -0.44, "H#1–O#8": -0.46, "H#1–O#9": 0.59, "H#1–O#10": 0.59, "H#1–O#11": 0.63}, "direction_of_H#1's_move": "2° from a ⟨111⟩ direction", "isotopes_in_r²SCAN": [{"change": "D in place of H at H#1", "wavenumber_cm⁻¹": 701, "shift_cm⁻¹": -252.8, "ratio_of_H's_to_D's": 1.361}], "by_method_cm⁻¹": {"r²SCAN": 954, "HSE06": 956, "PBEsol": 932, "RPBE": 940}, "methods'_range_as_%_of_their_mean": 2.4}], "light_atoms_in_r²SCAN": [{"atom": "H#1", "neighbours_Å": {"Y#2": 2.279, "Y#3": 2.28, "Y#4": 2.329, "Y#5": 2.346, "O#6": 2.524, "O#7": 2.529, "O#8": 2.587, "O#9": 2.592, "O#10": 2.592, "O#11": 2.641}, "principal_axes": [{"axis": "0.09 -0.74 0.66", "force_constant_eV/Å²": 5.11, "own_wavenumber_cm⁻¹": 1174, "quartiles_cm⁻¹": [1180, 1180, 1180]}, {"axis": "0.79 -0.35 -0.49", "force_constant_eV/Å²": 4.51, "own_wavenumber_cm⁻¹": 1104, "quartiles_cm⁻¹": [1120, 1120, 1120]}, {"axis": "0.60 0.57 0.56", "force_constant_eV/Å²": 3.21, "own_wavenumber_cm⁻¹": 931, "quartiles_cm⁻¹": [950, 950, 950]}], "harmonic_zero_point_energy_saved_by_D_meV": 58}], "bonds_by_method_Å": {"mean from H#1 to Y#2, Y#3, Y#4 and Y#5": {"r²SCAN": 2.308, "HSE06": 2.309, "PBEsol": 2.309, "RPBE": 2.305}}, "host_crystal": {"primitive_cell_Å": ["5.3045 5.3045 5.3045", "5.3045 -5.3045 -5.3045", "-5.3045 5.3045 -5.3045"], "supercell_matrices": {"80 sites": [[1, 0, 1], [0, 1, 1], [-1, -1, 0]]}}, "run_times": ["r²SCAN relaxation, force constants and local modes, in VASP, in the small cell (81 atoms): 3,946 s on 16 vCPUs (AMD EPYC).", "HSE06 relaxation and displacements, in VASP, in the small cell (81 atoms): 7,753 s on 32 vCPUs (AMD EPYC).", "PBEsol relaxation and displacements, in VASP, in the small cell (81 atoms): 1,039 s on 16 vCPUs (AMD EPYC).", "RPBE relaxation and displacements, in VASP, in the small cell (81 atoms): 950 s on 16 vCPUs (AMD EPYC).", "r²SCAN single point at another spin, in VASP, in the small cell (81 atoms): 263 s on 16 vCPUs (AMD EPYC)."]}